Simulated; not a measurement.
{"material": "P-6m2 WN(0001) on Fd-3m Ca₂Ta₂O₇(110)", "family": "metals on semiconductors and insulators", "design": {"substrate": "Ca2Ta2O7", "film": "WN", "fit": 1}, "method": "One abrupt interface between two stoichiometric slabs in vacuum, at 0 K, with the film strained to the substrate. Indices are on the axes of each space group's standard setting. Each crystal was relaxed beforehand in r²SCAN+rVV10 in VASP. The learned potential PET-MAD ranked its faces and endings, and with D3 chose the arrangement, and but for magnetic metals and some other magnets set the film's thinning and inner displacements and each slab's far face, which DFT holds as they are. r²SCAN+rVV10 in our DFT code (PAW, 480 eV, dipole correction) relaxed up to 6 Å on each side of the interface, and the same atoms of each slab alone, for up to three pairs of endings. The values are those of the pair with the highest work of separation less the cost of its two cuts, which is the potential's less what the bare slabs gain in DFT. Band edges are those of the unstrained bulk crystals in HSE06, plus any spin–orbit shift from r²SCAN in VASP, lined up by the atoms' potentials in each slab's middle, and followed to the interface along any field there.", "check_against_measurements": {"summary": "The barriers were compared with published measurements on 249 pairs, whatever face was measured and with a pair's two barriers related by its measured gap, and were 0.45 eV off for electrons and 0.53 for holes (root mean square), with the largest misses on wide gaps. Their differences between two substrates under one metal beat predicting none, though for electrons only narrowly without the gaps of over 5 eV, but those between two metals on one substrate didn't: they were 0.44 eV off against 0.38, though 70% of those measured at 0.2 eV or more had the right sign. The works were compared with those of 62 pairs, mostly from liquid drops on ceramics or glass and then raised by 28% (the median by which the solid metals' calculated surface energies exceed their liquids' measured surface tensions), and were 0.76 J/m² too high on average, most of all on nitrides, SiC and diamond, and their differences were worse than predicting none (1.04 against 0.54 J/m²). The dipole is unchecked. Where two metals' barriers were calculated to differ by 0.65 eV or more, the measured difference was typically a third of that, so a ranking of metals is the calculation's, and may not hold in real contacts. The 25 electron barriers that were calculated at 0.6 eV or less, with 1.5 eV or more for holes, were 0.5 eV too low on average. About a fifth of the library was added after this comparison: most of its magnets, ordered alloys and semimetals, every crystal of over 24 atoms, and those with Pr, Nd or a noble gas. Eleven electron barriers with those metals, seven of them Cr's, were then 0.77 eV off, or 0.43 without Cr on BN, which was 2.2 eV too low. Three more were stopped unfinished.", "properties": {"electron barrier": {"bar": "missed, with an error in a change of substrate of 0.63 eV, against a bar of 0.40 and 1.31 for predicting no change", "least_change_taken_as_resolved": "0.65 eV"}, "hole barrier": {"bar": "missed, with an error in a change of substrate of 0.80 eV, against a bar of 0.40 and 1.71 for predicting no change", "least_change_taken_as_resolved": "0.8 eV"}}, "failed": {"a barrier's change between two metals on one substrate": "an error of 0.44 eV, against a bar of 0.40 and 0.38 for predicting no change", "work of separation": "an error in a change of 1.04 J/m², against a bar of 0.45 and 0.54 for predicting no change"}}, "known_limit": "Against measurements of liquid metals on crystals with a gap, this method's works of separation did worse than predicting no change. They are those of ideal, clean faces, and can be many times the measured ones, above all on diamond, SiC and nitrides. Our DFT code often warns that a k-mesh, which is shifted off Γ, lacks the crystal's symmetry. For 107 bulk crystals with that warning, the HSE06 gaps were within 0.1 eV of VASP's. Its effect on the slabs is untested.", "warnings": ["Nothing tests how far the two crystals would react in time, or whether this interface could be grown. Other faces, endings or oxygen contents can give very different values."], "caution": "Some of these results are doubtful; see the notes after them.", "substrate": {"formula": "Ca2Ta2O7", "space_group": "Fd-3m", "lattice_lengths_A": [10.412, 10.412, 10.412], "face": "(110)", "cells_in_the_ending": 1, "outer_planes_before_relaxing": "O₂, CaTa at 0.4 Å, O₂ at 0.8 Å, Ca₂Ta₂O₆ at 2.3 Å (the cut goes through a plane of O₄, and leaves it partly filled, with O₂)", "on_the_relaxed_bare_face": "each element's outermost atom lies at a depth of 0.0 Å for O, 0.5 Å for Ca and 0.5 Å for Ta", "hse06_gap_eV": 3.71, "r2scan_rvv10_gap_without_spin_orbit_coupling_eV": 2.78, "spin_orbit_coupling_included": true, "bare_ionisation_energy_eV": 6.14, "bare_electron_affinity_eV": 2.43}, "film": {"formula": "WN", "space_group": "P-6m2", "lattice_lengths_A": [2.845, 2.845, 2.888], "face": "(0001)", "cells_in_the_ending": 1, "outer_planes_before_relaxing": "W, N at 1.4 Å, W at 2.9 Å", "on_the_relaxed_bare_face": "each element's outermost atom lies at a depth of 0.0 Å for W and 1.4 Å for N", "note": "The lattice lengths are the unstrained crystal's, and the bare levels the strained film's.", "bare_work_function_eV": 5.33}, "fit": "11 cells of WN(0001) on 1 of Ca₂Ta₂O₇(110), with [41-50] along [1-10], in 76.7 Å² and 198 atoms; the film is strained by +3.0% and −3.4% in the plane and +0.3% along its normal", "values": {"electron_barrier_eV": 1.56, "hole_barrier_eV": 2.15, "work_of_separation_J_per_m2": 1.41, "shortest_distance_across_A": 1.87, "interface_dipole_eV": 1.34}, "standard_errors": {}, "definitions": {"electron_barrier_eV": "The substrate's conduction edge less the Fermi level.", "hole_barrier_eV": "The Fermi level less the substrate's valence edge.", "work_of_separation_J_per_m2": "The energy to part the interface into two relaxed slabs, with the film still strained.", "shortest_distance_across_A": "The shortest distance between an atom of the substrate and one of the film.", "interface_dipole_eV": "How far joining raises the film's levels against the substrate's, from where a common vacuum level puts them."}, "search": ["the learned potential PET-MAD, with D3's dispersion, relaxed 32 placings of 2 pairs of endings, and has a work of separation of 1.12 J/m² for this one", "Ca₂Ta₂O₇ ends, before relaxing and in one cell of its face, in O₂, CaTa at 0.4 Å, O₂ at 0.8 Å, Ca₂Ta₂O₆ at 2.3 Å (the cut goes through a plane of O₄, and leaves it partly filled, with O₂)", "WN ends, before relaxing and in one cell of its face, in W, N at 1.4 Å, W at 2.9 Å"], "other_endings": ["in the same DFT with WN ending in N, W at 1.4 Å, N at 2.9 Å, which ranks 0.61 J/m² behind: electron barrier 2.72 eV, hole barrier 1.00 eV, dipole +1.97 eV and work of separation 0.79 J/m², with a bare work function of 7.12 eV for WN and N–O nearest across (its joined cell's furthest atom, of O, moved 0.55 Å)"], "bonding": "shortest distance across 1.87 Å (W–O, the film's atom first); contacts within 1.17 times their covalent radii and 0.7 Å of both atoms' shortest: W–O 3.9 per nm² at 1.87–2.06 Å, W–Ta 1.3 per nm² at 2.77 Å, W–Ca 1.3 per nm² at 3.03 Å", "structure": {"cell_A": [[7.362, 0.0, 0.0], [0.0, 10.412, 0.0], [0.0, 0.0, 44.8]], "symbols": "O O Ca Ta O O Ca Ca Ta Ta O O O O O O O O O O Ca Ca Ta Ta O O O O Ca Ca Ta Ta O O O O O O O O O O Ca Ca Ta Ta O O O O Ca Ca Ta Ta O O O O O O O O O O Ca Ca Ta Ta O O O O Ca Ca Ta Ta O O O O O O O O O O Ca Ca Ta Ta O O O O Ca Ca Ta Ta O O O O O O O O Ca Ta O O N W N W N W N W N W N W N W N W N W N W N W N W N W N W N W N W N W N W N W N W N W N W N W N W N W N W N W N W N W N W N W N W N W N W N W N W N W N W N W N W N W N W N W N W", "substrate_atoms": 110, "positions_from_the_learned_potential_A": [[5.86, 2.85, 6.84], [1.5, 2.85, 6.84], [3.67, 3.96, 7.35], [7.36, 3.8, 7.34], [1.37, 5.4, 7.59], [6.0, 5.41, 7.59], [1.88, 1.3, 8.96], [5.48, 1.3, 8.96], [1.76, 6.42, 9.15], [5.6, 6.42, 9.15], [3.68, 2.78, 9.1], [7.36, 0.31, 9.29], [0.0, 7.27, 9.06], [3.68, 6.17, 8.75], [7.36, 3.28, 9.14], [3.68, 10.11, 9.09], [1.47, 5.22, 10.53], [2.26, 7.92, 10.3], [5.11, 7.92, 10.31], [5.89, 5.22, 10.53], [0.0, 9.18, 10.84], [3.68, 3.78, 11.07], [7.36, 3.82, 11.01], [3.68, 9.24, 10.71], [5.91, 2.67, 11.35], [5.1, 0.05, 11.37], [2.25, 0.04, 11.37], [1.45, 2.67, 11.36], [5.52, 6.51, 12.77], [1.84, 6.51, 12.77], [5.52, 1.3, 12.77], [1.84, 1.3, 12.77], [0.0, 7.81, 12.77], [3.68, 5.21, 12.77], [3.68, 2.01, 12.77], [0.0, 0.59, 12.77], [3.68, 8.4, 12.77], [0.0, 4.61, 12.77], [5.1, 0.0, 14.19], [5.94, 2.6, 14.19], [1.42, 2.6, 14.19], [2.26, 0.0, 14.19], [3.68, 3.9, 14.61], [0.0, 9.11, 14.61], [3.68, 9.11, 14.61], [0.0, 3.9, 14.61], [2.26, 7.81, 15.03], [1.42, 5.21, 15.03], [5.94, 5.21, 15.03], [5.1, 7.81, 15.03], [1.84, 1.3, 16.45], [5.52, 1.3, 16.45], [1.84, 6.51, 16.45], [5.52, 6.51, 16.45], [3.68, 2.6, 16.45], [0.0, 0.0, 16.45], [0.0, 7.21, 16.45], [3.68, 5.8, 16.45], [0.0, 3.2, 16.45], [3.68, 9.82, 16.45], [1.42, 5.21, 17.87], [2.26, 7.81, 17.87], [5.1, 7.81, 17.87], [5.94, 5.21, 17.87], [0.0, 9.11, 18.29], [3.68, 3.9, 18.29], [0.0, 3.9, 18.29], [3.68, 9.11, 18.29], [5.94, 2.6, 18.71], [5.1, 0.0, 18.71], [2.26, 0.0, 18.71], [1.42, 2.6, 18.71], [5.51, 6.57, 20.01], [1.88, 6.59, 20.01], [5.52, 1.27, 20.08], [1.85, 1.28, 20.08], [0.01, 7.86, 20.17], [3.69, 5.23, 20.1], [3.68, 2.03, 20.11], [0.01, 0.63, 20.11], [3.68, 8.47, 20.14], [7.34, 4.6, 20.13], [5.15, 0.02, 21.51], [5.9, 2.62, 21.54], [1.43, 2.61, 21.56], [2.23, 0.05, 21.56], [3.68, 3.77, 21.79], [0.01, 9.25, 22.03], [3.68, 9.32, 22.14], [7.35, 3.76, 21.93], [2.32, 7.93, 22.55], [1.51, 5.22, 22.17], [5.87, 5.27, 22.22], [5.14, 7.94, 22.51], [1.94, 1.14, 24.06], [5.51, 1.3, 24.13], [1.8, 6.38, 23.55], [5.6, 6.49, 23.55], [3.68, 2.67, 23.76], [7.36, 0.28, 23.7], [0.04, 7.2, 23.74], [3.72, 6.02, 23.9], [7.24, 3.59, 23.82], [3.75, 10.06, 23.82], [1.5, 5.29, 25.09], [5.83, 5.83, 25.45], [3.62, 3.99, 25.42], [0.2, 3.95, 25.8], [5.85, 3.08, 26.03], [1.49, 2.57, 25.95], [1.09, 0.73, 37.96], [6.84, 0.43, 36.84], [1.01, 0.77, 35.3], [6.77, 0.47, 33.93], [1.0, 0.78, 32.49], [6.81, 0.48, 31.03], [1.04, 0.8, 29.6], [6.75, 0.4, 28.21], [3.1, 2.62, 37.96], [1.49, 2.32, 36.84], [3.01, 2.67, 35.3], [1.42, 2.36, 33.93], [3.01, 2.66, 32.5], [1.43, 2.36, 31.02], [2.98, 2.65, 29.65], [1.53, 2.41, 27.99], [5.78, 1.68, 37.96], [4.17, 1.38, 36.84], [5.69, 1.72, 35.3], [4.09, 1.42, 33.93], [5.68, 1.71, 32.49], [4.11, 1.41, 31.03], [5.71, 1.73, 29.65], [4.11, 1.32, 28.21], [2.43, 5.46, 37.96], [0.82, 5.16, 36.84], [2.34, 5.51, 35.3], [0.75, 5.2, 33.93], [2.33, 5.5, 32.51], [0.76, 5.18, 31.06], [2.37, 5.54, 29.76], [0.76, 5.24, 28.27], [5.11, 4.52, 37.96], [3.5, 4.22, 36.84], [5.02, 4.56, 35.3], [3.43, 4.26, 33.93], [5.01, 4.55, 32.52], [3.46, 4.22, 31.07], [5.08, 4.49, 29.79], [3.53, 4.38, 28.36], [0.42, 3.57, 37.96], [6.17, 3.27, 36.84], [0.34, 3.61, 35.3], [6.1, 3.31, 33.93], [0.34, 3.61, 32.51], [6.15, 3.27, 31.06], [0.34, 3.58, 29.6], [6.05, 3.3, 28.1], [1.76, 8.3, 37.96], [0.15, 8.0, 36.84], [1.67, 8.35, 35.3], [0.08, 8.04, 33.93], [1.66, 8.36, 32.51], [0.12, 8.02, 31.06], [1.7, 8.34, 29.71], [0.04, 7.98, 28.24], [4.44, 7.36, 37.96], [2.83, 7.06, 36.84], [4.35, 7.4, 35.3], [2.76, 7.1, 33.93], [4.34, 7.41, 32.53], [2.78, 7.11, 31.09], [4.37, 7.38, 29.77], [2.89, 7.01, 28.26], [7.11, 6.41, 37.96], [5.5, 6.11, 36.84], [7.03, 6.45, 35.3], [5.43, 6.15, 33.93], [7.03, 6.45, 32.51], [5.46, 6.12, 31.03], [7.03, 6.44, 29.76], [5.68, 6.2, 27.24], [3.77, 10.2, 37.96], [2.16, 9.9, 36.84], [3.68, 10.24, 35.3], [2.09, 9.94, 33.93], [3.67, 10.25, 32.49], [2.1, 9.94, 31.03], [3.69, 10.23, 29.68], [2.09, 9.91, 28.2], [6.45, 9.25, 37.96], [4.84, 8.95, 36.84], [6.36, 9.29, 35.3], [4.76, 8.99, 33.93], [6.36, 9.3, 32.49], [4.78, 8.98, 31.07], [6.38, 9.28, 29.7], [4.81, 8.91, 28.25]], "relaxed_positions_A": [[5.86, 2.85, 6.84], [1.5, 2.85, 6.84], [3.67, 3.96, 7.35], [7.36, 3.8, 7.34], [1.37, 5.4, 7.59], [6.0, 5.41, 7.59], [1.88, 1.3, 8.96], [5.48, 1.3, 8.96], [1.76, 6.42, 9.15], [5.6, 6.42, 9.15], [3.68, 2.78, 9.1], [7.36, 0.31, 9.29], [0.0, 7.27, 9.06], [3.68, 6.17, 8.75], [7.36, 3.28, 9.14], [3.68, 10.11, 9.09], [1.47, 5.22, 10.53], [2.26, 7.92, 10.3], [5.11, 7.92, 10.31], [5.89, 5.22, 10.53], [0.0, 9.18, 10.84], [3.68, 3.78, 11.07], [7.36, 3.82, 11.01], [3.68, 9.24, 10.71], [5.91, 2.67, 11.35], [5.1, 0.05, 11.37], [2.25, 0.04, 11.37], [1.45, 2.67, 11.36], [5.52, 6.51, 12.77], [1.84, 6.51, 12.77], [5.52, 1.3, 12.77], [1.84, 1.3, 12.77], [0.0, 7.81, 12.77], [3.68, 5.21, 12.77], [3.68, 2.01, 12.77], [0.0, 0.59, 12.77], [3.68, 8.4, 12.77], [0.0, 4.61, 12.77], [5.1, 0.0, 14.19], [5.94, 2.6, 14.19], [1.42, 2.6, 14.19], [2.26, 0.0, 14.19], [3.68, 3.9, 14.61], [0.0, 9.11, 14.61], [3.68, 9.11, 14.61], [0.0, 3.9, 14.61], [2.26, 7.81, 15.03], [1.42, 5.21, 15.03], [5.94, 5.21, 15.03], [5.1, 7.81, 15.03], [1.84, 1.3, 16.45], [5.52, 1.3, 16.45], [1.84, 6.51, 16.45], [5.52, 6.51, 16.45], [3.68, 2.6, 16.45], [0.0, 0.0, 16.45], [0.0, 7.21, 16.45], [3.68, 5.8, 16.45], [0.0, 3.2, 16.45], [3.68, 9.82, 16.45], [1.42, 5.21, 17.87], [2.26, 7.81, 17.87], [5.1, 7.81, 17.87], [5.94, 5.21, 17.87], [0.0, 9.11, 18.29], [3.68, 3.9, 18.29], [0.0, 3.9, 18.29], [3.68, 9.11, 18.29], [5.94, 2.6, 18.71], [5.1, 0.0, 18.71], [2.26, 0.0, 18.71], [1.42, 2.6, 18.71], [5.51, 6.58, 20.02], [1.89, 6.61, 20.06], [5.52, 1.27, 20.1], [1.85, 1.28, 20.09], [0.01, 7.85, 20.15], [3.7, 5.24, 20.08], [3.68, 2.03, 20.11], [0.0, 0.62, 20.1], [3.69, 8.46, 20.13], [7.35, 4.6, 20.13], [5.12, 0.01, 21.5], [5.91, 2.63, 21.53], [1.44, 2.61, 21.56], [2.24, 0.03, 21.53], [3.69, 3.8, 21.78], [0.0, 9.22, 22.02], [3.67, 9.29, 22.17], [7.36, 3.77, 21.96], [2.31, 7.9, 22.51], [1.51, 5.23, 22.22], [5.89, 5.27, 22.28], [5.15, 7.95, 22.53], [1.89, 1.25, 23.87], [5.51, 1.31, 24.04], [1.81, 6.38, 23.61], [5.62, 6.5, 23.6], [3.7, 2.72, 23.72], [7.35, 0.31, 23.58], [0.06, 7.19, 23.81], [3.73, 6.04, 23.92], [7.28, 3.5, 23.82], [3.7, 10.08, 23.81], [1.54, 5.18, 25.06], [5.83, 5.71, 25.45], [3.69, 4.01, 25.38], [0.24, 3.89, 25.86], [5.87, 3.01, 26.07], [1.46, 2.42, 25.98], [1.08, 0.64, 38.01], [6.83, 0.34, 36.88], [0.99, 0.69, 35.34], [6.76, 0.38, 33.97], [0.99, 0.69, 32.56], [6.8, 0.38, 31.07], [1.03, 0.71, 29.62], [6.78, 0.32, 28.28], [3.09, 2.54, 38.01], [1.48, 2.24, 36.88], [3.0, 2.58, 35.34], [1.41, 2.28, 33.97], [3.01, 2.56, 32.55], [1.42, 2.26, 31.02], [2.96, 2.58, 29.65], [1.49, 2.33, 27.99], [5.76, 1.59, 38.01], [4.15, 1.29, 36.88], [5.68, 1.63, 35.34], [4.08, 1.33, 33.97], [5.68, 1.62, 32.55], [4.07, 1.36, 31.07], [5.71, 1.63, 29.67], [4.06, 1.25, 28.31], [2.42, 5.38, 38.01], [0.81, 5.08, 36.88], [2.33, 5.42, 35.34], [0.74, 5.12, 33.97], [2.34, 5.41, 32.54], [0.73, 5.1, 31.11], [2.3, 5.47, 29.73], [0.6, 5.16, 28.29], [5.1, 4.43, 38.01], [3.49, 4.13, 36.88], [5.01, 4.47, 35.34], [3.41, 4.17, 33.97], [4.99, 4.46, 32.56], [3.43, 4.12, 31.1], [5.05, 4.39, 29.81], [3.49, 4.32, 28.39], [0.41, 3.48, 38.01], [6.16, 3.18, 36.88], [0.32, 3.53, 35.34], [6.09, 3.22, 33.97], [0.32, 3.53, 32.55], [6.14, 3.18, 31.09], [0.33, 3.44, 29.58], [6.01, 3.14, 28.12], [1.75, 8.22, 38.01], [0.14, 7.92, 36.88], [1.66, 8.26, 35.34], [0.07, 7.96, 33.97], [1.66, 8.27, 32.55], [0.1, 7.94, 31.11], [1.68, 8.24, 29.71], [0.02, 7.94, 28.27], [4.43, 7.27, 38.01], [2.82, 6.97, 36.88], [4.34, 7.31, 35.34], [2.74, 7.01, 33.97], [4.34, 7.32, 32.56], [2.75, 7.03, 31.12], [4.32, 7.3, 29.8], [2.82, 6.92, 28.25], [7.1, 6.32, 38.01], [5.49, 6.02, 36.88], [7.02, 6.36, 35.34], [5.42, 6.06, 33.97], [7.01, 6.36, 32.54], [5.42, 6.04, 31.06], [7.0, 6.38, 29.8], [5.65, 6.09, 27.27], [3.76, 10.11, 38.01], [2.15, 9.81, 36.88], [3.67, 10.15, 35.34], [2.08, 9.85, 33.97], [3.66, 10.17, 32.52], [2.06, 9.86, 31.07], [3.7, 10.09, 29.68], [2.09, 9.77, 28.24], [6.43, 9.16, 38.01], [4.82, 8.86, 36.88], [6.35, 9.2, 35.34], [4.75, 8.9, 33.97], [6.34, 9.21, 32.53], [4.76, 8.88, 31.1], [6.38, 9.17, 29.69], [4.77, 8.8, 28.27]], "largest_force_eV_per_A": 0.071}, "notes_on_the_results": {"warnings": ["Ca₂Ta₂O₇'s bare levels, and so the dipole, are those of its partly filled plane, and may be far from a real surface's. So may the line-up, where the crystals hardly bond.", "The crystals have begun to react or mix, and the values include that. These atoms have lost at least half of their shortest bonds to their own crystal, and are bonded to the other: 1 O of Ca₂Ta₂O₇ (from Ta to W) and 1 W of WN (from N to O)."]}, "run_times": ["structure search with the learned potential PET-MAD and D3 (198 atoms): 665 s on 16 vCPUs (AMD EPYC).", "r²SCAN+rVV10 potentials and edges of a bulk crystal in our DFT code (22 atoms): 8 s on 16 vCPUs (AMD EPYC).", "HSE06 band edges of a bulk crystal in our DFT code (22 atoms): 15 s on 60 vCPUs (Intel Xeon).", "r²SCAN+rVV10 relaxation of a slab in our DFT code, 5 runs (88 to 198 atoms): 83 to 808 s each on 16 vCPUs (AMD EPYC, Intel Xeon).", "r²SCAN+rVV10 single point of a slab in our DFT code, 2 runs (198 atoms): 255 to 354 s each on 60 vCPUs (Intel Xeon).", "r²SCAN+rVV10 single point of a slab in our DFT code, 3 runs (88 to 110 atoms): 61 to 102 s each on 16 vCPUs (AMD EPYC)."]}